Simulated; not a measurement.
{"property": "energy of slip along a plane", "host": "In", "host_structure": "body-centred tetragonal", "slip": "slip by 1/2[1 -1 -1] on (1 1 0)", "series": ["The slip by 1/2[1 -1 -1] on (1 1 0) in body-centred tetragonal crystals", "Slip in body-centred tetragonal In"], "definition": "It's the generalised stacking-fault energy: the excess over the perfect crystal, for each unit of area, as the crystal above a plane slips on that below. Its highest value is the unstable fault energy, and isn't a dislocation's Peierls barrier. On the straight path the atoms and the cell relax only along the normal. Its second half mirrors its first. No atom relaxes along the vector, and the plane keeps its smallest cell, so a lower route may exist. This slip was chosen for its wide gap and short vector, and needn't be one that the crystal uses.", "method": "r²SCAN, with plane waves and PAW, in a leaning periodic cell of 10 atoms with no vacuum, and one slip plane in its 23 Å. The learned potential PET-MAD mapped 143 shifts, up to 1.2 Å to either side of the straight path. It found no route over 4% lower, and r²SCAN's top fell by under 2% when it was shaken and freed sideways. The plane waves faded out smoothly about a cutoff of 360 eV, with Gaussian smearing of 0.2 eV, and energies are taken to zero width. It was relaxed on 14×14×2 k-points, and its energy is on 25×25×4. The DFT code's search for lower electronic states ran on each final structure, and included magnetic ones. PBEsol, RPBE and LDA repeated the highest points as single points on r²SCAN's structures, at 300, 300 and 300 eV. The structures were scaled by 0.991 for PBEsol, 1.031 for RPBE and 0.978 for LDA, which brings the pure host to that functional's own volume. There is no spin–orbit coupling, and no vibration or temperature. Neighbours are listed out to 3.95 Å, or to 1.22 times the nearest one's distance if that is more.", "known_errors": "The energy of slip hasn't been checked against measurements. Cells half as long again moved six curves' tops by 0.3% on average. A search on a wider grid, with about four times the points, found no lower unbroken path for any of 20 curves drawn at random.", "geometry_r2SCAN": {"vector_in_the_printed_cells_ang": [3.398, 0.0, 0.0], "its_length_ang": 3.398, "gap_between_the_atomic_planes_ang": 2.287}, "straight_path": {"highest_energy_mJ_per_m2": {"r2SCAN": 59.7, "PBEsol": 141, "RPBE": 106, "LDA": 128}, "its_share_of_the_vector": 0.44, "steepest_slope_r2SCAN_GPa": 0.83, "curve_r2SCAN": {"share_of_the_vector": [0.083, 0.167, 0.25, 0.333, 0.417, 0.44, 0.5], "energy_mJ_per_m2": [12.5, 35.5, 50.7, 57.5, 59.5, 59.7, 59.5], "restoring_stress_GPa": [0.82, 0.74, 0.34, 0.11, 0.03, 0.02, 0.0], "expansion_along_the_normal_ang": [0.02, 0.07], "shortest_distance_across_the_plane_ang": ["In–In 3.13", "In–In 3.10", "In–In 3.09", "In–In 3.09", "In–In 3.09", "In–In 3.09", "In–In 3.11"]}, "at_the_highest_point_r2SCAN": {"on_the_coarser_mesh_mJ_per_m2": 57.6, "nearest_inequivalent_atoms": [{"element": "In", "height_ang": -3.51, "neighbours_ang": "2 In at 3.186, 2 In at 3.237, 2 In at 3.351, 6 In at 3.399", "bader_charge_e": -0.01}, {"element": "In", "height_ang": -1.29, "neighbours_ang": "1 In at 3.094, 1 In at 3.114, 2 In at 3.186, 2 In at 3.351, 4 In at 3.398", "bader_charge_e": 0.0}], "cell_ang": [[3.398, 0.0, 0.0], [0.318, 3.383, 0.0], [1.495, 0.0, 23.019]], "atoms_ang": ["In 1.858 1.691 1.067", "In 3.398 0.000 3.352", "In 1.858 1.691 5.633", "In 3.398 0.000 7.924", "In 1.858 1.691 10.142", "In 1.495 0.000 12.732", "In 3.353 1.691 14.949", "In 1.495 0.000 17.240", "In 3.353 1.691 19.522", "In 1.495 0.000 21.806"]}}, "perfect_crystal_r2SCAN": {"space_group": "I4/mmm (139)", "unstrained_cell_to_which_the_indices_refer": {"a_ang": 3.235, "b_ang": 3.235, "c_ang": 5.025, "alpha": 90.0, "beta": 90.0, "gamma": 90.0}, "bulk_modulus_at_fixed_shape_and_sites_GPa": 42, "atoms": [{"element": "In", "neighbours_ang": "4 In at 3.235, 8 In at 3.398", "bader_charge_e": 0.0}]}, "run_times": ["r²SCAN relaxation of the perfect crystal, in the DFT code (1 atoms): 24 s on 8 vCPUs (AMD EPYC).", "a search of paths of slip on the learned potential PET-MAD (6 atoms): 27 s on 16 vCPUs (AMD EPYC).", "r²SCAN single points of the perfect crystal, in the DFT code (10 atoms): 54 s on 8 vCPUs (AMD EPYC).", "r²SCAN relaxations and single points along a slip, in the DFT code, 3 runs (10 atoms): 169 to 2,012 s each on 16 vCPUs (AMD EPYC, Intel Xeon).", "PBEsol search for the perfect crystal's volume, in the DFT code (1 atoms): 19 s on 8 vCPUs (Intel Xeon).", "PBEsol single points on r²SCAN's structures, in the DFT code (10 atoms): 71 s on 16 vCPUs (AMD EPYC).", "RPBE search for the perfect crystal's volume, in the DFT code (1 atoms): 28 s on 8 vCPUs (Intel Xeon).", "RPBE single points on r²SCAN's structures, in the DFT code (10 atoms): 140 s on 16 vCPUs (Intel Xeon).", "LDA search for the perfect crystal's volume, in the DFT code (1 atoms): 16 s on 8 vCPUs (Intel Xeon).", "LDA single points on r²SCAN's structures, in the DFT code (10 atoms): 152 s on 16 vCPUs (Intel Xeon)."]}